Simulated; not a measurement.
{"material": "R-3m RbDyS₂(10-14) on Pm-3m BaSnO₃(110)", "family": "junctions of semiconductors and insulators", "design": {"substrate": "BaSnO3", "film": "RbDyS2", "fit": 1}, "method": "One abrupt interface between two stoichiometric slabs in vacuum, at 0 K, with the film strained to the substrate. Indices are on the axes of each space group's standard setting. Each crystal was relaxed beforehand in r²SCAN+rVV10 in VASP. The learned potential PET-MAD ranked its faces and endings, and with D3 chose the arrangement, and but for magnetic metals and some other magnets set the film's thinning and inner displacements and each slab's far face, which DFT holds as they are. r²SCAN+rVV10 in our DFT code (PAW, 480 eV, dipole correction) relaxed up to 6 Å on each side of the interface, and the same atoms of each slab alone, for up to three pairs of endings. The values are those of the pair with the highest work of separation less the cost of its two cuts, which is the potential's less what the bare slabs gain in DFT. Band edges are those of the unstrained bulk crystals in HSE06, plus any spin–orbit shift from r²SCAN in VASP, lined up by the atoms' potentials in each slab's middle, and followed to the interface along any field there.", "check_against_measurements": {"summary": "The valence offsets were compared with published measurements on 103 pairs, whatever face was measured, and the conduction offsets on 40, many of them derived from measured gaps. They were 0.91 and 0.93 eV off (root mean square). Half of the valence offsets were within 0.38 eV, but 19 missed by over 1 eV, and the worst by 3.9 eV. Sorted afterwards, those with a face that is said to be made neutral by a partly filled plane, or with a warning of a field, did no better than predicting no change, and those with a gap of over 6 eV were about 1.2 eV off. The work and the dipole are unchecked. About a fifth of the library was added after this comparison: most of its magnets, ordered alloys and semimetals, every crystal of over 24 atoms, and those with Pr, Nd or a noble gas.", "properties": {"valence offset": {"bar": "missed, with a mean error in a change of 0.92 eV, against a bar of 0.35 and 1.76 for predicting no change", "least_change_taken_as_resolved": "0.95 eV"}, "conduction offset": {"bar": "missed, with a mean error in a change of 0.70 eV, against a bar of 0.35 and 1.42 for predicting no change", "least_change_taken_as_resolved": "0.95 eV"}}}, "known_limit": "Where our DFT code holds a lanthanide's 4f shell in the core, it uses pslibrary's PAW files with an added f projector. That projector was set by agreement with VASP, so a repeat in VASP isn't wholly independent.", "warnings": ["The 4f electrons of Dy are held in the core, as for a trivalent atom, by pslibrary's PAW files with an added f projector that was set by agreement with VASP.", "Nothing tests how far the two crystals would react in time, or whether this interface could be grown. Other faces, endings or oxygen contents can give very different values."], "caution": "Some of these results are doubtful; see the notes after them.", "substrate": {"formula": "BaSnO3", "space_group": "Pm-3m", "lattice_lengths_A": [4.123, 4.123, 4.123], "face": "(110)", "cells_in_the_ending": 1, "outer_planes_before_relaxing": "O, BaSnO at 1.5 Å, O₂ at 2.9 Å (the cut goes through a plane of O₂, and leaves it partly filled, with O)", "on_the_relaxed_bare_face": "each element's outermost atom lies at a depth of 0.0 Å for O, 1.0 Å for Ba and 1.2 Å for Sn", "hse06_gap_eV": 2.58, "r2scan_rvv10_gap_without_spin_orbit_coupling_eV": 1.63, "spin_orbit_coupling_included": true, "bare_ionisation_energy_eV": 7.59, "bare_electron_affinity_eV": 5.0}, "film": {"formula": "RbDyS2", "space_group": "R-3m", "lattice_lengths_A": [4.041, 4.041, 22.827], "face": "(10-14)", "cells_in_the_ending": 1, "outer_planes_before_relaxing": "RbDyS, S at 0.5 Å, RbDyS at 3.1 Å", "on_the_relaxed_bare_face": "each element's outermost atom lies at a depth of 0.0 Å for Rb, 0.1 Å for S and 0.5 Å for Dy", "note": "The lattice lengths are the unstrained crystal's, and the bare levels the strained film's.", "hse06_gap_eV": 3.14, "r2scan_rvv10_gap_without_spin_orbit_coupling_eV": 2.6, "spin_orbit_coupling_included": true, "bare_ionisation_energy_eV": 5.17, "bare_electron_affinity_eV": 2.03}, "fit": "2 cells of RbDyS₂(10-14) on 3 of BaSnO₃(110), with [1-210] along [001], in 72.1 Å² and 161 atoms; the film is strained by +2.0% and −2.0% in the plane and +0.4% along its normal", "values": {"valence_offset_eV": 2.29, "conduction_offset_eV": 2.85, "work_of_separation_J_per_m2": 0.83, "shortest_distance_across_A": 2.24, "interface_dipole_eV": -0.12, "alignment": "staggered (type II), with the lower conduction edge in BaSnO₃ and the higher valence edge in RbDyS₂"}, "standard_errors": {"valence_offset_eV": 0.2, "conduction_offset_eV": 0.2, "interface_dipole_eV": 0.2}, "definitions": {"valence_offset_eV": "The film's valence edge less the substrate's.", "conduction_offset_eV": "The film's conduction edge less the substrate's.", "work_of_separation_J_per_m2": "The energy to part the interface into two relaxed slabs, with the film still strained.", "shortest_distance_across_A": "The shortest distance between an atom of the substrate and one of the film.", "interface_dipole_eV": "How far joining raises the film's levels against the substrate's, from where a common vacuum level puts them.", "standard_errors": "Rough allowances for tied endings, a field in a slab, charge in r²SCAN's bands or a semimetal's gap on the k-mesh. They aren't statistical, and leave out the method's own error."}, "search": ["the learned potential PET-MAD, with D3's dispersion, relaxed 32 placings, and has a work of separation of 1.03 J/m² for this one", "BaSnO₃ ends, before relaxing and in one cell of its face, in O, BaSnO at 1.5 Å, O₂ at 2.9 Å (the cut goes through a plane of O₂, and leaves it partly filled, with O)", "RbDyS₂ ends, before relaxing and in one cell of its face, in RbDyS, S at 0.5 Å, RbDyS at 3.1 Å", "the potential has no spin, and was given Y in place of Dy"], "other_endings": [], "bonding": "shortest distance across 2.24 Å (Dy–O, the film's atom first); contacts within 1.17 times their covalent radii and 0.7 Å of both atoms' shortest: Dy–O 2.8 per nm² at 2.24–2.31 Å, Rb–O 1.4 per nm² at 2.57 Å, S–Ba 4.2 per nm² at 3.14–3.52 Å, Rb–Sn 1.4 per nm² at 3.94 Å", "structure": {"cell_A": [[4.123, 0.0, 0.0], [0.0, 17.494, 0.0], [0.0, 0.0, 53.76]], "symbols": "O Ba Sn O O O Ba Sn O O O Ba Sn O O O Ba Sn O O O Ba Sn O O O Ba Sn O O O Ba Sn O O O Ba Sn O O O Ba Sn O O O Ba Sn O O O Ba Sn O O O Ba Sn O O O Ba Sn O O O Ba Sn O O O Ba Sn O O O Ba Sn O O O Ba Sn O O O Ba Sn O O O Ba Sn O O O Ba Sn O O O Ba Sn O O S Rb Dy S S Rb Dy S S Rb Dy S S Rb Dy S S Rb Dy S S Rb Dy S S Rb Dy S S Rb Dy S S Rb Dy S S Rb Dy S S Rb Dy S S Rb Dy S S Rb Dy S S Rb Dy S", "substrate_atoms": 105, "positions_from_the_learned_potential_A": [[2.06, 4.47, 6.64], [0.0, 17.35, 7.65], [2.06, 2.97, 7.89], [0.0, 2.62, 7.8], [2.06, 1.3, 9.09], [2.06, 4.23, 9.46], [4.12, 2.89, 10.77], [2.06, 17.49, 10.73], [4.12, 0.02, 10.72], [2.06, 4.37, 12.2], [2.06, 1.46, 12.2], [0.0, 0.0, 13.65], [2.06, 2.92, 13.65], [0.0, 2.92, 13.65], [2.06, 1.46, 15.11], [2.06, 4.37, 15.11], [0.0, 2.92, 16.57], [2.06, 0.0, 16.57], [0.0, 0.0, 16.57], [2.06, 4.37, 18.03], [2.06, 1.46, 18.03], [0.0, 0.0, 19.48], [2.06, 2.92, 19.48], [0.0, 2.92, 19.48], [2.06, 1.46, 20.94], [2.06, 4.37, 20.94], [4.12, 2.88, 22.29], [2.06, 17.47, 22.37], [0.0, 0.04, 22.39], [2.06, 4.35, 23.81], [2.06, 1.24, 23.99], [0.0, 17.38, 25.47], [2.06, 2.85, 25.13], [0.0, 2.71, 25.13], [2.06, 3.97, 26.72], [2.06, 10.3, 6.64], [0.0, 5.68, 7.65], [2.06, 8.81, 7.89], [0.0, 8.45, 7.8], [2.06, 7.14, 9.09], [2.06, 10.06, 9.46], [4.12, 8.72, 10.77], [2.06, 5.83, 10.73], [4.12, 5.85, 10.72], [2.06, 10.2, 12.2], [2.06, 7.29, 12.2], [0.0, 5.83, 13.65], [2.06, 8.75, 13.65], [0.0, 8.75, 13.65], [2.06, 7.29, 15.11], [2.06, 10.2, 15.11], [0.0, 8.75, 16.57], [2.06, 5.83, 16.57], [0.0, 5.83, 16.57], [2.06, 10.2, 18.03], [2.06, 7.29, 18.03], [0.0, 5.83, 19.48], [2.06, 8.75, 19.48], [0.0, 8.75, 19.48], [2.06, 7.29, 20.94], [2.06, 10.2, 20.94], [4.12, 8.73, 22.37], [2.06, 5.85, 22.42], [0.0, 5.87, 22.46], [2.06, 10.09, 23.77], [2.06, 7.15, 24.16], [0.0, 5.6, 25.54], [2.06, 8.85, 25.34], [0.0, 8.47, 25.55], [2.06, 10.38, 26.66], [2.06, 16.13, 6.64], [0.0, 11.52, 7.65], [2.06, 14.64, 7.89], [0.0, 14.28, 7.8], [2.06, 12.97, 9.09], [2.06, 15.89, 9.46], [4.12, 14.55, 10.77], [2.06, 11.66, 10.73], [4.12, 11.68, 10.72], [2.06, 16.04, 12.2], [2.06, 13.12, 12.2], [0.0, 11.66, 13.65], [2.06, 14.58, 13.65], [0.0, 14.58, 13.65], [2.06, 13.12, 15.11], [2.06, 16.04, 15.11], [0.0, 14.58, 16.57], [2.06, 11.66, 16.57], [0.0, 11.66, 16.57], [2.06, 16.04, 18.03], [2.06, 13.12, 18.03], [0.0, 11.66, 19.48], [2.06, 14.58, 19.48], [0.0, 14.58, 19.48], [2.06, 13.12, 20.94], [2.06, 16.04, 20.94], [4.12, 14.59, 22.33], [2.06, 11.66, 22.39], [0.0, 11.65, 22.44], [2.06, 15.9, 23.64], [2.06, 12.96, 24.05], [4.12, 11.68, 25.35], [2.06, 14.66, 25.21], [0.0, 14.45, 25.13], [2.06, 16.16, 26.45], [0.0, 7.98, 47.06], [2.07, 14.11, 47.12], [2.06, 9.67, 46.62], [0.0, 11.56, 46.62], [2.06, 9.75, 43.99], [0.0, 15.93, 43.87], [0.0, 11.63, 43.86], [2.06, 13.44, 43.63], [0.0, 11.53, 41.1], [2.06, 9.0, 40.85], [2.06, 13.38, 40.85], [0.0, 15.22, 40.61], [2.06, 13.32, 38.1], [0.0, 10.79, 37.86], [0.0, 15.17, 37.86], [2.06, 8.27, 37.62], [0.0, 15.11, 35.11], [2.06, 12.59, 34.87], [2.06, 8.21, 34.86], [0.0, 10.06, 34.62], [2.06, 8.11, 32.19], [0.01, 14.27, 31.7], [4.12, 9.98, 31.88], [2.06, 11.79, 31.58], [0.0, 9.68, 29.29], [2.06, 7.41, 28.93], [2.06, 11.35, 28.69], [4.12, 13.13, 28.25], [0.0, 16.73, 47.06], [2.07, 5.36, 47.12], [2.06, 0.92, 46.62], [0.0, 2.81, 46.62], [2.06, 1.0, 43.99], [0.0, 7.18, 43.87], [0.0, 2.88, 43.86], [2.06, 4.69, 43.63], [0.0, 2.78, 41.1], [2.06, 0.25, 40.85], [2.06, 4.63, 40.85], [0.0, 6.47, 40.61], [2.06, 4.57, 38.1], [0.0, 2.05, 37.86], [0.0, 6.42, 37.86], [2.06, 17.01, 37.62], [0.0, 6.37, 35.11], [2.06, 3.84, 34.87], [2.06, 16.96, 34.86], [0.0, 1.31, 34.62], [2.06, 16.87, 32.11], [0.01, 5.59, 31.95], [0.0, 1.25, 31.73], [2.06, 3.05, 31.65], [0.0, 1.28, 28.94], [2.07, 15.91, 28.98], [2.06, 3.27, 28.8], [4.12, 5.05, 28.87]], "relaxed_positions_A": [[2.06, 4.47, 6.64], [0.0, 17.35, 7.65], [2.06, 2.97, 7.89], [0.0, 2.62, 7.8], [2.06, 1.3, 9.09], [2.06, 4.23, 9.46], [4.12, 2.89, 10.77], [2.06, 17.49, 10.73], [4.12, 0.02, 10.72], [2.06, 4.37, 12.2], [2.06, 1.46, 12.2], [0.0, 0.0, 13.65], [2.06, 2.92, 13.65], [0.0, 2.92, 13.65], [2.06, 1.46, 15.11], [2.06, 4.37, 15.11], [0.0, 2.92, 16.57], [2.06, 0.0, 16.57], [0.0, 0.0, 16.57], [2.06, 4.37, 18.03], [2.06, 1.46, 18.03], [0.0, 0.0, 19.48], [2.06, 2.92, 19.48], [0.0, 2.92, 19.48], [2.06, 1.46, 20.94], [2.06, 4.37, 20.94], [4.12, 2.89, 22.32], [2.06, 17.46, 22.39], [0.0, 0.04, 22.34], [2.06, 4.34, 23.78], [2.06, 1.25, 23.99], [0.0, 17.41, 25.58], [2.06, 2.86, 25.12], [0.0, 2.74, 25.1], [2.06, 4.0, 26.68], [2.06, 10.3, 6.64], [0.0, 5.68, 7.65], [2.06, 8.81, 7.89], [0.0, 8.45, 7.8], [2.06, 7.14, 9.09], [2.06, 10.06, 9.46], [4.12, 8.72, 10.77], [2.06, 5.83, 10.73], [4.12, 5.85, 10.72], [2.06, 10.2, 12.2], [2.06, 7.29, 12.2], [0.0, 5.83, 13.65], [2.06, 8.75, 13.65], [0.0, 8.75, 13.65], [2.06, 7.29, 15.11], [2.06, 10.2, 15.11], [0.0, 8.75, 16.57], [2.06, 5.83, 16.57], [0.0, 5.83, 16.57], [2.06, 10.2, 18.03], [2.06, 7.29, 18.03], [0.0, 5.83, 19.48], [2.06, 8.75, 19.48], [0.0, 8.75, 19.48], [2.06, 7.29, 20.94], [2.06, 10.2, 20.94], [4.12, 8.73, 22.4], [2.06, 5.85, 22.44], [0.0, 5.87, 22.4], [2.06, 10.09, 23.74], [2.06, 7.16, 24.14], [0.0, 5.57, 25.64], [2.06, 8.87, 25.33], [0.0, 8.52, 25.45], [2.06, 10.39, 26.61], [2.06, 16.13, 6.64], [0.0, 11.52, 7.65], [2.06, 14.64, 7.89], [0.0, 14.28, 7.8], [2.06, 12.97, 9.09], [2.06, 15.89, 9.46], [4.12, 14.55, 10.77], [2.06, 11.66, 10.73], [4.12, 11.68, 10.72], [2.06, 16.04, 12.2], [2.06, 13.12, 12.2], [0.0, 11.66, 13.65], [2.06, 14.58, 13.65], [0.0, 14.58, 13.65], [2.06, 13.12, 15.11], [2.06, 16.04, 15.11], [0.0, 14.58, 16.57], [2.06, 11.66, 16.57], [0.0, 11.66, 16.57], [2.06, 16.04, 18.03], [2.06, 13.12, 18.03], [0.0, 11.66, 19.48], [2.06, 14.58, 19.48], [0.0, 14.58, 19.48], [2.06, 13.12, 20.94], [2.06, 16.04, 20.94], [4.12, 14.58, 22.36], [2.06, 11.66, 22.4], [0.0, 11.65, 22.4], [2.06, 15.89, 23.64], [2.06, 12.97, 24.02], [4.12, 11.67, 25.38], [2.06, 14.66, 25.22], [0.0, 14.47, 25.09], [2.06, 16.16, 26.45], [0.0, 7.99, 47.01], [2.07, 14.12, 47.06], [2.06, 9.68, 46.56], [0.0, 11.57, 46.56], [2.06, 9.76, 43.93], [0.0, 15.94, 43.82], [0.0, 11.64, 43.81], [2.06, 13.45, 43.58], [-0.0, 11.54, 41.04], [2.06, 9.01, 40.8], [2.06, 13.39, 40.79], [0.0, 15.23, 40.55], [2.06, 13.33, 38.05], [0.0, 10.8, 37.8], [0.0, 15.18, 37.8], [2.06, 8.28, 37.56], [-0.0, 15.12, 35.05], [2.06, 12.6, 34.81], [2.06, 8.23, 34.8], [0.0, 10.07, 34.56], [2.06, 8.14, 32.11], [0.0, 14.3, 31.76], [4.12, 9.97, 31.85], [2.06, 11.8, 31.48], [0.0, 9.69, 29.2], [2.06, 7.41, 28.99], [2.06, 11.37, 28.71], [4.12, 13.15, 28.15], [0.0, 16.74, 47.01], [2.07, 5.37, 47.06], [2.06, 0.93, 46.56], [0.0, 2.82, 46.56], [2.06, 1.01, 43.93], [0.0, 7.2, 43.82], [0.0, 2.9, 43.81], [2.06, 4.7, 43.58], [-0.0, 2.79, 41.04], [2.06, 0.26, 40.8], [2.06, 4.64, 40.79], [0.0, 6.49, 40.55], [2.06, 4.58, 38.05], [0.0, 2.06, 37.8], [0.0, 6.43, 37.8], [2.06, 17.03, 37.56], [-0.0, 6.38, 35.05], [2.06, 3.85, 34.81], [2.06, 16.97, 34.8], [0.0, 1.32, 34.56], [2.06, 16.89, 32.04], [0.0, 5.59, 31.94], [0.0, 1.25, 31.74], [2.06, 3.04, 31.57], [0.0, 1.29, 28.81], [2.06, 15.87, 29.0], [2.06, 3.26, 28.8], [4.12, 5.05, 28.82]], "largest_force_eV_per_A": 0.023}, "notes_on_the_results": {"warnings": ["BaSnO₃'s bare levels, and so the dipole, are those of its partly filled plane, and may be far from a real surface's. So may the line-up, where the crystals hardly bond.", "In the slab of RbDyS₂, the elements' potentials have shifted from the bulk's by amounts that differ by 0.28 eV, and their mean places its edges.", "In r²SCAN's narrower gaps the two crystals' bands overlap, so charge that passes between them may make the offsets too small."]}, "run_times": ["structure search with the learned potential PET-MAD and D3 (161 atoms): 289 s on 16 vCPUs (Intel Xeon).", "r²SCAN+rVV10 potentials and edges of a bulk crystal in our DFT code, 2 runs (4 to 5 atoms): 4 to 8 s each on 16 vCPUs (AMD EPYC).", "HSE06 band edges of a bulk crystal in our DFT code (5 atoms): 6 s on 16 vCPUs (AMD EPYC).", "HSE06 band edges of a bulk crystal in our DFT code (4 atoms): 16 s on 16 vCPUs (AMD EPYC).", "r²SCAN+rVV10 relaxation of a slab in our DFT code, 3 runs (56 to 161 atoms): 71 to 688 s each on 16 vCPUs (AMD EPYC).", "r²SCAN+rVV10 single point of a slab in our DFT code, 3 runs (56 to 161 atoms): 32 to 288 s each on 16 vCPUs (AMD EPYC)."]}